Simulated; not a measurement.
{"formula": "AlTa3S6", "space_group": "P6_3/mcm", "property": "Bader charges", "method": {"name": "r²SCAN, with Bader's analysis of the density", "program": "our DFT code", "known_error": "In our tests on over 100 crystals, our DFT code's and VASP's mean charges of an element differed by 0.01 e in the median, and by about 0.3 e at most, in perchlorates, where our DFT code's match a calculation with all the electrons."}, "notes": ["A Bader charge is not an oxidation state: in a salt it's usually smaller, and in an alloy it also counts how the atoms share the space.", "Our own script averages the atoms' charges, and gives any maximum of the density on a bond between two like atoms of a non-metal or metalloid to those atoms.", "Electrons between the atoms, as in an electride, count as an atom's unless the density has a maximum there.", "The values leave out spin–orbit coupling."], "caution": "The crystal's structure or ground state is in some doubt; see the notes after the results.", "values": {"mean_charges_e": {"Al": 2.37, "Ta": 1.59, "S": -1.19}, "mean_basin_volumes_Å3": {"Al": 4.6, "Ta": 13.4, "S": 21.5}}, "structure": {"cell": {"a": 5.746, "c": 12.162}, "sites": [["Al", "2b", 0, 0, 0], ["Ta", "2a", 0, 0, 0.25], ["Ta", "4c", "1/3", "2/3", 0.25], ["S", "12k", 0.3347, 0, 0.1197]], "relaxed_in": "r²SCAN", "starting_structure": "a guess, made by putting other elements into another crystal's structure, and relaxing or resizing it with learned potentials"}, "ground_state": {"method": "r²SCAN", "program": "our DFT code", "energy_above_hull_meV_per_atom": 0, "magnetic_order": "none"}, "notes_on_the_results": {"notes": ["The remaining notes are on the crystal's structure and ground state.", "The ground state's bands, in r²SCAN, touch or overlap only slightly, and that functional can close a real gap."]}, "run_times": {"this_property": ["Our DFT code, r²SCAN single point with Bader charges (20 atoms, 324 k-points): 11 s on 16 vCPUs (AMD EPYC)."]}}